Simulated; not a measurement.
{"series": "The slip by 1/3[2 -1 -1 0] on (0 1 -1 0) in WC-type crystals", "what_changes": "the crystal", "about": "These values are gathered from the members' own records, and the series may have further members that aren't given here. A pair of members is compared in the methods that have both. The methods disagree on it if two put it in opposite orders, each by more than any stated margin, and it's otherwise too close to tell if one is within that margin. Signs are counted likewise. A percentage is null where the mean size is within the margin. Agreement between methods doesn't show that they're right.", "quantities": [{"quantity": "the highest energy on the straight path, in mJ/m²", "methods_and_checks": ["r²SCAN relaxed a member in the DFT code, with plane waves and PAW, and any other functional is a single point on that structure, scaled to its own volume but for HSE06 and TASK. The energy of slip hasn't been checked against measurements."], "members": [{"member": "MoC", "r2SCAN": 4202.0, "PBEsol": 4135.0, "RPBE": 3879.0, "LDA": 4241.0}, {"member": "MoP", "r2SCAN": 2057.0, "PBEsol": 1801.0, "RPBE": 1769.0, "LDA": 1861.0}, {"member": "WC", "r2SCAN": 5107.0, "PBEsol": 4916.0, "RPBE": 4672.0, "LDA": 5006.0}], "agreement": {"margin": 5.0, "all methods": {"on_each_member's_sign": {"agree": 3, "disagree": 0}, "on_each_pair's_order": {"agree": 3, "disagree": 0}}, "PBEsol against r2SCAN": {"on_each_member's_sign": {"agree": 3, "disagree": 0}, "on_each_pair's_order": {"agree": 3, "disagree": 0}, "mean_difference": -171.0, "mean_absolute_difference_as_percent_of_the_mean_size": 4.5, "mean_absolute_difference_in_changes_between_members_as_percent_of_their_mean_size": 6.2}, "RPBE against r2SCAN": {"on_each_member's_sign": {"agree": 3, "disagree": 0}, "on_each_pair's_order": {"agree": 3, "disagree": 0}, "mean_difference": -349.0, "mean_absolute_difference_as_percent_of_the_mean_size": 9.2, "mean_absolute_difference_in_changes_between_members_as_percent_of_their_mean_size": 4.8}, "LDA against r2SCAN": {"on_each_member's_sign": {"agree": 3, "disagree": 0}, "on_each_pair's_order": {"agree": 3, "disagree": 0}, "mean_difference": -86.0, "mean_absolute_difference_as_percent_of_the_mean_size": 3.0, "mean_absolute_difference_in_changes_between_members_as_percent_of_their_mean_size": 7.7}}}]}